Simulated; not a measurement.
{"material": "Pm-3m TmIn₃(100) on P2₁2₁2₁ ZnO₂H₂(101)", "family": "metals on semiconductors and insulators", "design": {"substrate": "ZnO2H2", "film": "TmIn3", "fit": 1}, "method": "One abrupt interface between two stoichiometric slabs in vacuum, at 0 K, with the film strained to the substrate. Indices are on the axes of each space group's standard setting. Each crystal was relaxed beforehand in r²SCAN+rVV10 in VASP. The learned potential PET-MAD ranked its faces and endings, and with D3 chose the arrangement, and but for magnetic metals and some other magnets set the film's thinning and inner displacements and each slab's far face, which DFT holds as they are. r²SCAN+rVV10 in our DFT code (PAW, 480 eV, dipole correction) relaxed up to 6 Å on each side of the interface, and the same atoms of each slab alone, for up to three pairs of endings. The values are those of the pair with the highest work of separation less the cost of its two cuts, which is the potential's less what the bare slabs gain in DFT. Band edges are those of the unstrained bulk crystals in HSE06, plus any spin–orbit shift from r²SCAN in VASP, lined up by the atoms' potentials in each slab's middle, and followed to the interface along any field there.", "check_against_measurements": {"summary": "The barriers were compared with published measurements on 249 pairs, whatever face was measured and with a pair's two barriers related by its measured gap, and were 0.45 eV off for electrons and 0.53 for holes (root mean square), with the largest misses on wide gaps. Their differences between two substrates under one metal beat predicting none, though for electrons only narrowly without the gaps of over 5 eV, but those between two metals on one substrate didn't: they were 0.44 eV off against 0.38, though 70% of those measured at 0.2 eV or more had the right sign. The works were compared with those of 62 pairs, mostly from liquid drops on ceramics or glass and then raised by 28% (the median by which the solid metals' calculated surface energies exceed their liquids' measured surface tensions), and were 0.76 J/m² too high on average, most of all on nitrides, SiC and diamond, and their differences were worse than predicting none (1.04 against 0.54 J/m²). The dipole is unchecked. Where two metals' barriers were calculated to differ by 0.65 eV or more, the measured difference was typically a third of that, so a ranking of metals is the calculation's, and may not hold in real contacts. The 25 electron barriers that were calculated at 0.6 eV or less, with 1.5 eV or more for holes, were 0.5 eV too low on average. About a fifth of the library was added after this comparison: most of its magnets, ordered alloys and semimetals, every crystal of over 24 atoms, and those with Pr, Nd or a noble gas. Eleven electron barriers with those metals, seven of them Cr's, were then 0.77 eV off, or 0.43 without Cr on BN, which was 2.2 eV too low. Three more were stopped unfinished.", "properties": {"electron barrier": {"bar": "missed, with an error in a change of substrate of 0.63 eV, against a bar of 0.40 and 1.31 for predicting no change", "least_change_taken_as_resolved": "0.65 eV"}, "hole barrier": {"bar": "missed, with an error in a change of substrate of 0.80 eV, against a bar of 0.40 and 1.71 for predicting no change", "least_change_taken_as_resolved": "0.8 eV"}}, "failed": {"a barrier's change between two metals on one substrate": "an error of 0.44 eV, against a bar of 0.40 and 0.38 for predicting no change", "work of separation": "an error in a change of 1.04 J/m², against a bar of 0.45 and 0.54 for predicting no change"}}, "known_limit": "Against measurements of liquid metals on crystals with a gap, this method's works of separation did worse than predicting no change. They are those of ideal, clean faces, and can be many times the measured ones, above all on diamond, SiC and nitrides. Where our DFT code holds a lanthanide's 4f shell in the core, it uses pslibrary's PAW files with an added f projector. That projector was set by agreement with VASP, so a repeat in VASP isn't wholly independent.", "warnings": ["The 4f electrons of Tm are held in the core, as for a trivalent atom, by pslibrary's PAW files with an added f projector that was set by agreement with VASP.", "Nothing tests how far the two crystals would react in time, or whether this interface could be grown. Other faces, endings or oxygen contents can give very different values."], "caution": "Some of these results are doubtful; see the notes after them.", "substrate": {"formula": "ZnO2H2", "space_group": "P2_12_12_1", "lattice_lengths_A": [4.765, 5.058, 8.44], "face": "(101)", "cells_in_the_ending": 1, "outer_planes_before_relaxing": "OH, H at 0.7 Å, H at 1.1 Å, ZnO₃H at 1.8 Å (the cut goes through a plane of OH₂, and leaves it partly filled, with OH)", "on_the_relaxed_bare_face": "each element's outermost atom lies at a depth of 0.0 Å for H, 0.8 Å for O and 2.0 Å for Zn", "hse06_gap_eV": 4.92, "r2scan_rvv10_gap_without_spin_orbit_coupling_eV": 3.35, "spin_orbit_coupling_included": true, "bare_ionisation_energy_eV": 7.79, "bare_electron_affinity_eV": 2.87}, "film": {"formula": "TmIn3", "space_group": "Pm-3m", "lattice_lengths_A": [4.554, 4.554, 4.554], "face": "(100)", "cells_in_the_ending": 1, "outer_planes_before_relaxing": "TmIn, In₂ at 2.3 Å", "on_the_relaxed_bare_face": "each element's outermost atom lies at a depth of 0.0 Å for In and 0.3 Å for Tm", "note": "The lattice lengths are the unstrained crystal's, and the bare levels the strained film's.", "bare_work_function_eV": 3.63}, "fit": "5 cells of TmIn₃(100) on 2 of ZnO₂H₂(101), with [02-1] along [10-1], in 98.1 Å² and 260 atoms; the film is strained by −0.7% and −4.8% in the plane and +2.9% along its normal", "values": {"electron_barrier_eV": 0.56, "hole_barrier_eV": 4.37, "work_of_separation_J_per_m2": 1.15, "shortest_distance_across_A": 2.15, "interface_dipole_eV": 0.2}, "standard_errors": {"electron_barrier_eV": 0.2, "hole_barrier_eV": 0.2, "interface_dipole_eV": 0.2}, "definitions": {"electron_barrier_eV": "The substrate's conduction edge less the Fermi level.", "hole_barrier_eV": "The Fermi level less the substrate's valence edge.", "work_of_separation_J_per_m2": "The energy to part the interface into two relaxed slabs, with the film still strained.", "shortest_distance_across_A": "The shortest distance between an atom of the substrate and one of the film.", "interface_dipole_eV": "How far joining raises the film's levels against the substrate's, from where a common vacuum level puts them.", "standard_errors": "Rough allowances for tied endings, a field in a slab, charge in r²SCAN's bands or a semimetal's gap on the k-mesh. They aren't statistical, and leave out the method's own error."}, "search": ["the learned potential PET-MAD, with D3's dispersion, relaxed 32 placings of 2 pairs of endings, and has a work of separation of 1.04 J/m² for this one", "ZnO₂H₂ ends, before relaxing and in one cell of its face, in OH, H at 0.7 Å, H at 1.1 Å, ZnO₃H at 1.8 Å (the cut goes through a plane of OH₂, and leaves it partly filled, with OH)", "TmIn₃ ends, before relaxing and in one cell of its face, in TmIn, In₂ at 2.3 Å", "the potential has no spin, and was given Y in place of Tm"], "other_endings": ["in the same DFT with TmIn₃ ending in In₂, TmIn at 2.3 Å, which ranks 0.76 J/m² behind: electron barrier 0.62 eV, hole barrier 4.30 eV, dipole +0.76 eV and work of separation 0.40 J/m², with a bare work function of 4.25 eV for TmIn₃ and In–O nearest across (its joined cell's furthest atom, of H, moved 1.28 Å; less sure, for charge in r²SCAN's own bands and a rearranged joined cell)"], "bonding": "shortest distance across 2.15 Å (Tm–O, the film's atom first); contacts within 1.17 times their covalent radii and 0.7 Å of both atoms' shortest: Tm–O 5.1 per nm² at 2.15–2.39 Å, Tm–H 2.0 per nm² at 2.51 Å, In–Zn 1.0 per nm² at 2.90 Å", "structure": {"cell_A": [[0.0, 9.693, 0.0], [-10.117, 0.0, 0.0], [0.0, 0.0, 50.4]], "symbols": "H O H H O O Zn H O Zn Zn O H Zn O O H H O H H O H H O O Zn H O Zn Zn O H Zn O O H H O H H O H H O O Zn H O Zn Zn O H Zn O O H H O H H O H H O O Zn H O Zn Zn O H Zn O O H H O H H O H H O O Zn H O Zn Zn O H Zn O O H H O H H O H H O O Zn H O Zn Zn O H Zn O O H H O H H O H H O O Zn H O Zn Zn O H Zn O O H H O H H O H H O O Zn H O Zn Zn O H Zn O O H H O H H O H H O O Zn H O Zn Zn O H Zn O O H H O H H O H H O O Zn H O Zn Zn O H Zn O O H H O H In In Tm In In In Tm In In In Tm In In In Tm In In In Tm In In In Tm In In In Tm In In In Tm In In In Tm In In In Tm In In In Tm In In In Tm In In In Tm In In In Tm In In In Tm In", "substrate_atoms": 200, "positions_from_the_learned_potential_A": [[-3.07, 3.23, 7.66], [-2.86, 3.79, 8.41], [-4.13, 6.08, 8.74], [-1.54, 3.27, 9.14], [-4.44, 5.95, 9.64], [-0.83, 2.95, 9.77], [-4.24, 3.9, 9.7], [-0.9, 6.85, 9.81], [-1.58, 7.53, 10.02], [-0.81, 9.03, 10.83], [-3.24, 6.94, 10.8], [-4.06, 8.72, 11.26], [-3.4, 9.45, 11.29], [-1.71, 2.59, 11.41], [-3.4, 3.54, 11.49], [-1.95, 0.61, 11.62], [-4.09, 3.17, 12.09], [-3.24, 5.03, 12.2], [-3.14, 5.98, 12.49], [-1.86, 0.45, 12.6], [-4.27, 8.55, 12.99], [-0.57, 2.95, 12.98], [-0.69, 3.88, 13.26], [-1.64, 5.79, 13.37], [-4.45, 8.35, 13.94], [-0.95, 5.45, 13.99], [-4.31, 6.39, 14.01], [-0.88, 9.2, 14.2], [-1.59, 0.2, 14.22], [-0.73, 1.92, 14.63], [-3.26, 9.42, 15.07], [-4.12, 1.46, 15.49], [-3.4, 2.15, 15.5], [-1.8, 4.92, 15.67], [-3.47, 5.89, 15.72], [-1.95, 2.97, 15.75], [-4.18, 5.55, 16.32], [-3.23, 7.41, 16.4], [-3.11, 8.35, 16.7], [-1.83, 2.74, 16.71], [-4.36, 1.26, 17.14], [-0.58, 5.34, 17.15], [-0.7, 6.28, 17.45], [-1.65, 8.14, 17.53], [-4.48, 1.03, 18.1], [-0.94, 7.8, 18.13], [-4.33, 8.77, 18.18], [-0.88, 1.85, 18.35], [-1.59, 2.54, 18.36], [-0.73, 4.26, 18.78], [-3.26, 2.07, 19.22], [-4.12, 3.8, 19.64], [-3.4, 4.49, 19.65], [-1.8, 7.26, 19.82], [-3.47, 8.24, 19.87], [-1.95, 5.31, 19.9], [-4.18, 7.89, 20.47], [-3.23, 0.06, 20.55], [-3.11, 1.0, 20.85], [-1.83, 5.08, 20.86], [-4.36, 3.6, 21.29], [-0.58, 7.68, 21.3], [-0.7, 8.62, 21.6], [-1.65, 0.79, 21.68], [-4.48, 3.37, 22.25], [-0.94, 0.45, 22.28], [-4.33, 1.42, 22.33], [-0.88, 4.19, 22.5], [-1.59, 4.88, 22.51], [-0.73, 6.61, 22.93], [-3.26, 4.42, 23.37], [-4.1, 6.13, 23.75], [-3.41, 6.84, 23.77], [-1.84, 9.62, 23.92], [-3.53, 0.9, 24.05], [-1.98, 7.67, 24.03], [-4.18, 0.48, 24.66], [-3.56, 2.41, 24.74], [-3.44, 3.34, 25.07], [-1.83, 7.47, 24.98], [-4.81, 6.14, 25.16], [-0.58, 0.32, 25.37], [-0.6, 1.29, 25.46], [-1.04, 3.44, 24.78], [-5.07, 5.98, 26.12], [-0.75, 3.02, 25.59], [-4.81, 4.05, 26.29], [-1.05, 6.77, 26.85], [-1.8, 7.4, 26.75], [-1.26, 9.3, 27.05], [-3.45, 6.49, 27.13], [-4.27, 7.85, 28.36], [-3.63, 8.6, 28.43], [-2.22, 2.84, 26.82], [-3.27, 4.53, 27.55], [-2.66, 0.96, 27.34], [-3.44, 4.38, 28.51], [-2.83, 1.01, 28.29], [-1.16, 3.16, 28.56], [-0.89, 4.1, 28.5], [-8.13, 3.23, 7.66], [-7.92, 3.79, 8.41], [-9.19, 6.08, 8.74], [-6.6, 3.27, 9.14], [-9.5, 5.95, 9.64], [-5.88, 2.95, 9.77], [-9.3, 3.9, 9.7], [-5.96, 6.85, 9.81], [-6.64, 7.53, 10.02], [-5.87, 9.03, 10.83], [-8.3, 6.94, 10.8], [-9.12, 8.72, 11.26], [-8.46, 9.45, 11.29], [-6.77, 2.59, 11.41], [-8.46, 3.54, 11.49], [-7.01, 0.61, 11.62], [-9.14, 3.17, 12.09], [-8.3, 5.03, 12.2], [-8.2, 5.98, 12.49], [-6.92, 0.45, 12.6], [-9.33, 8.55, 12.99], [-5.63, 2.95, 12.98], [-5.75, 3.88, 13.26], [-6.7, 5.79, 13.37], [-9.51, 8.35, 13.94], [-6.01, 5.45, 13.99], [-9.37, 6.39, 14.01], [-5.93, 9.2, 14.2], [-6.64, 0.2, 14.22], [-5.79, 1.92, 14.63], [-8.32, 9.42, 15.07], [-9.17, 1.46, 15.49], [-8.46, 2.15, 15.5], [-6.86, 4.92, 15.67], [-8.53, 5.89, 15.72], [-7.01, 2.97, 15.75], [-9.24, 5.55, 16.32], [-8.29, 7.41, 16.4], [-8.16, 8.35, 16.7], [-6.89, 2.74, 16.71], [-9.42, 1.26, 17.14], [-5.63, 5.34, 17.15], [-5.76, 6.28, 17.45], [-6.71, 8.14, 17.53], [-9.54, 1.03, 18.1], [-6.0, 7.8, 18.13], [-9.38, 8.77, 18.18], [-5.93, 1.85, 18.35], [-6.64, 2.54, 18.36], [-5.79, 4.26, 18.78], [-8.32, 2.07, 19.22], [-9.17, 3.8, 19.64], [-8.46, 4.49, 19.65], [-6.86, 7.26, 19.82], [-8.53, 8.24, 19.87], [-7.01, 5.31, 19.9], [-9.24, 7.89, 20.47], [-8.29, 0.06, 20.55], [-8.16, 1.0, 20.85], [-6.89, 5.08, 20.86], [-9.42, 3.6, 21.29], [-5.63, 7.68, 21.3], [-5.76, 8.62, 21.6], [-6.71, 0.79, 21.68], [-9.54, 3.37, 22.25], [-6.0, 0.45, 22.28], [-9.38, 1.42, 22.33], [-5.93, 4.19, 22.5], [-6.64, 4.88, 22.51], [-5.79, 6.61, 22.93], [-8.32, 4.42, 23.37], [-9.24, 6.09, 23.91], [-8.55, 6.78, 23.86], [-6.79, 9.65, 24.02], [-8.46, 0.95, 24.02], [-6.98, 7.69, 24.05], [-9.14, 0.54, 24.6], [-8.17, 2.49, 24.72], [-7.96, 3.41, 24.99], [-6.99, 7.48, 25.0], [-9.49, 6.08, 25.83], [-5.64, 0.2, 25.65], [-5.74, 1.11, 26.0], [-6.8, 2.98, 26.02], [-9.68, 5.74, 26.73], [-6.1, 2.76, 26.71], [-9.27, 3.83, 26.41], [-6.59, 6.72, 26.69], [-7.16, 7.45, 27.05], [-5.83, 8.85, 27.29], [-8.65, 6.69, 28.18], [-9.77, 9.24, 28.23], [-9.26, 0.28, 27.82], [-7.12, 2.64, 28.43], [-8.84, 2.26, 27.55], [-6.37, 0.53, 28.62], [-9.59, 2.34, 28.17], [-7.23, 0.15, 28.92], [-7.44, 4.79, 28.45], [-6.71, 5.22, 27.97], [-5.72, 5.92, 42.73], [-6.74, 3.01, 42.74], [-7.75, 4.95, 40.17], [-4.71, 3.99, 40.31], [-5.72, 5.92, 37.85], [-6.74, 3.02, 37.85], [-7.76, 4.96, 35.47], [-4.7, 3.99, 35.51], [-5.74, 5.9, 33.08], [-6.71, 3.01, 33.13], [-7.7, 4.93, 30.64], [-4.68, 3.95, 30.8], [-1.68, 7.86, 42.73], [-2.69, 4.95, 42.74], [-3.7, 6.89, 40.17], [-0.67, 5.92, 40.31], [-1.68, 7.86, 37.85], [-2.69, 4.96, 37.85], [-3.7, 6.89, 35.46], [-0.68, 5.93, 35.49], [-1.64, 7.83, 33.0], [-2.7, 4.98, 33.04], [-3.83, 6.97, 30.59], [-0.68, 6.01, 30.56], [-3.7, 2.04, 42.73], [-4.71, 8.83, 42.74], [-5.73, 1.08, 40.17], [-2.69, 0.11, 40.31], [-3.7, 2.05, 37.85], [-4.71, 8.83, 37.85], [-5.72, 1.06, 35.48], [-2.68, 0.11, 35.49], [-3.7, 2.07, 33.11], [-4.69, 8.82, 33.12], [-5.69, 1.02, 30.73], [-2.68, 0.13, 30.9], [-9.77, 3.98, 42.73], [-0.67, 1.08, 42.74], [-1.68, 3.01, 40.17], [-8.76, 2.05, 40.31], [-9.77, 3.99, 37.85], [-0.66, 1.08, 37.85], [-1.66, 3.02, 35.46], [-8.75, 2.05, 35.49], [-9.79, 4.03, 33.05], [-0.67, 1.04, 33.1], [-1.61, 3.0, 30.67], [-8.67, 2.05, 30.94], [-7.75, 0.11, 42.73], [-8.76, 6.89, 42.74], [-9.77, 8.83, 40.17], [-6.74, 7.86, 40.31], [-7.75, 0.11, 37.85], [-8.76, 6.89, 37.85], [-9.77, 8.83, 35.5], [-6.74, 7.85, 35.5], [-7.78, 0.08, 33.1], [-8.84, 6.9, 33.03], [-9.81, 8.91, 30.41], [-6.86, 7.83, 30.9]], "relaxed_positions_A": [[-3.07, 3.23, 7.66], [-2.86, 3.79, 8.41], [-4.13, 6.08, 8.74], [-1.54, 3.27, 9.14], [-4.44, 5.95, 9.64], [-0.83, 2.95, 9.77], [-4.24, 3.9, 9.7], [-0.9, 6.85, 9.81], [-1.58, 7.53, 10.02], [-0.81, 9.03, 10.83], [-3.24, 6.94, 10.8], [-4.06, 8.72, 11.26], [-3.4, 9.45, 11.29], [-1.71, 2.59, 11.41], [-3.4, 3.54, 11.49], [-1.95, 0.61, 11.62], [-4.09, 3.17, 12.09], [-3.24, 5.03, 12.2], [-3.14, 5.98, 12.49], [-1.86, 0.45, 12.6], [-4.27, 8.55, 12.99], [-0.57, 2.95, 12.98], [-0.69, 3.88, 13.26], [-1.64, 5.79, 13.37], [-4.45, 8.35, 13.94], [-0.95, 5.45, 13.99], [-4.31, 6.39, 14.01], [-0.88, 9.2, 14.2], [-1.59, 0.2, 14.22], [-0.73, 1.92, 14.63], [-3.26, 9.42, 15.07], [-4.12, 1.46, 15.49], [-3.4, 2.15, 15.5], [-1.8, 4.92, 15.67], [-3.47, 5.89, 15.72], [-1.95, 2.97, 15.75], [-4.18, 5.55, 16.32], [-3.23, 7.41, 16.4], [-3.11, 8.35, 16.7], [-1.83, 2.74, 16.71], [-4.36, 1.26, 17.14], [-0.58, 5.34, 17.15], [-0.7, 6.28, 17.45], [-1.65, 8.14, 17.53], [-4.48, 1.03, 18.1], [-0.94, 7.8, 18.13], [-4.33, 8.77, 18.18], [-0.88, 1.85, 18.35], [-1.59, 2.54, 18.36], [-0.73, 4.26, 18.78], [-3.26, 2.07, 19.22], [-4.12, 3.8, 19.64], [-3.4, 4.49, 19.65], [-1.8, 7.26, 19.82], [-3.47, 8.24, 19.87], [-1.95, 5.31, 19.9], [-4.18, 7.89, 20.47], [-3.23, 0.06, 20.55], [-3.11, 1.0, 20.85], [-1.83, 5.08, 20.86], [-4.36, 3.6, 21.29], [-0.58, 7.68, 21.3], [-0.7, 8.62, 21.6], [-1.65, 0.79, 21.68], [-4.48, 3.37, 22.25], [-0.94, 0.45, 22.28], [-4.33, 1.42, 22.33], [-0.88, 4.19, 22.5], [-1.59, 4.88, 22.51], [-0.73, 6.61, 22.93], [-3.26, 4.42, 23.37], [-4.07, 6.16, 23.67], [-3.37, 6.86, 23.73], [-1.81, 9.63, 23.96], [-3.52, 0.86, 24.03], [-1.95, 7.68, 24.03], [-4.16, 0.48, 24.67], [-3.54, 2.42, 24.72], [-3.45, 3.36, 25.03], [-1.83, 7.48, 24.98], [-4.73, 6.14, 25.18], [-0.56, 0.32, 25.39], [-0.55, 1.3, 25.48], [-1.1, 3.47, 24.83], [-4.97, 5.97, 26.13], [-0.73, 3.04, 25.61], [-4.79, 4.02, 26.33], [-0.99, 6.8, 26.85], [-1.76, 7.4, 26.72], [-1.25, 9.29, 27.1], [-3.36, 6.43, 27.19], [-4.23, 7.77, 28.4], [-3.61, 8.51, 28.53], [-2.18, 2.81, 26.89], [-3.23, 4.47, 27.55], [-2.69, 0.94, 27.29], [-3.38, 4.34, 28.52], [-2.97, 0.97, 28.22], [-1.11, 3.12, 28.61], [-0.85, 4.05, 28.53], [-8.13, 3.23, 7.66], [-7.92, 3.79, 8.41], [-9.19, 6.08, 8.74], [-6.6, 3.27, 9.14], [-9.5, 5.95, 9.64], [-5.88, 2.95, 9.77], [-9.3, 3.9, 9.7], [-5.96, 6.85, 9.81], [-6.64, 7.53, 10.02], [-5.87, 9.03, 10.83], [-8.3, 6.94, 10.8], [-9.12, 8.72, 11.26], [-8.46, 9.45, 11.29], [-6.77, 2.59, 11.41], [-8.46, 3.54, 11.49], [-7.01, 0.61, 11.62], [-9.14, 3.17, 12.09], [-8.3, 5.03, 12.2], [-8.2, 5.98, 12.49], [-6.92, 0.45, 12.6], [-9.33, 8.55, 12.99], [-5.63, 2.95, 12.98], [-5.75, 3.88, 13.26], [-6.7, 5.79, 13.37], [-9.51, 8.35, 13.94], [-6.01, 5.45, 13.99], [-9.37, 6.39, 14.01], [-5.93, 9.2, 14.2], [-6.64, 0.2, 14.22], [-5.79, 1.92, 14.63], [-8.32, 9.42, 15.07], [-9.17, 1.46, 15.49], [-8.46, 2.15, 15.5], [-6.86, 4.92, 15.67], [-8.53, 5.89, 15.72], [-7.01, 2.97, 15.75], [-9.24, 5.55, 16.32], [-8.29, 7.41, 16.4], [-8.16, 8.35, 16.7], [-6.89, 2.74, 16.71], [-9.42, 1.26, 17.14], [-5.63, 5.34, 17.15], [-5.76, 6.28, 17.45], [-6.71, 8.14, 17.53], [-9.54, 1.03, 18.1], [-6.0, 7.8, 18.13], [-9.38, 8.77, 18.18], [-5.93, 1.85, 18.35], [-6.64, 2.54, 18.36], [-5.79, 4.26, 18.78], [-8.32, 2.07, 19.22], [-9.17, 3.8, 19.64], [-8.46, 4.49, 19.65], [-6.86, 7.26, 19.82], [-8.53, 8.24, 19.87], [-7.01, 5.31, 19.9], [-9.24, 7.89, 20.47], [-8.29, 0.06, 20.55], [-8.16, 1.0, 20.85], [-6.89, 5.08, 20.86], [-9.42, 3.6, 21.29], [-5.63, 7.68, 21.3], [-5.76, 8.62, 21.6], [-6.71, 0.79, 21.68], [-9.54, 3.37, 22.25], [-6.0, 0.45, 22.28], [-9.38, 1.42, 22.33], [-5.93, 4.19, 22.5], [-6.64, 4.88, 22.51], [-5.79, 6.61, 22.93], [-8.32, 4.42, 23.37], [-9.21, 6.11, 23.84], [-8.53, 6.81, 23.84], [-6.77, 9.64, 24.05], [-8.46, 0.91, 23.99], [-6.98, 7.68, 24.07], [-9.14, 0.53, 24.6], [-8.16, 2.47, 24.72], [-7.94, 3.4, 24.97], [-7.0, 7.47, 25.02], [-9.41, 6.12, 25.89], [-5.63, 0.17, 25.66], [-5.71, 1.07, 26.04], [-6.79, 2.95, 26.1], [-9.61, 5.74, 26.76], [-6.09, 2.75, 26.77], [-9.22, 3.85, 26.4], [-6.57, 6.68, 26.74], [-7.14, 7.43, 27.0], [-5.79, 8.78, 27.32], [-8.56, 6.67, 28.28], [-9.82, 9.37, 28.31], [-9.32, 0.44, 27.95], [-7.13, 2.66, 28.52], [-8.84, 2.31, 27.56], [-6.3, 0.49, 28.61], [-9.59, 2.4, 28.18], [-7.18, 0.14, 28.86], [-7.41, 4.84, 28.48], [-6.52, 5.16, 28.26], [-5.74, 5.92, 42.54], [-6.75, 3.02, 42.55], [-7.76, 4.95, 39.98], [-4.73, 3.99, 40.12], [-5.74, 5.93, 37.66], [-6.75, 3.02, 37.66], [-7.77, 4.96, 35.33], [-4.71, 3.99, 35.38], [-5.76, 5.91, 33.01], [-6.73, 3.01, 33.04], [-7.74, 4.92, 30.65], [-4.7, 3.96, 30.67], [-1.69, 7.86, 42.54], [-2.7, 4.95, 42.55], [-3.72, 6.89, 39.98], [-0.68, 5.93, 40.12], [-1.69, 7.86, 37.66], [-2.7, 4.96, 37.66], [-3.72, 6.89, 35.32], [-0.7, 5.93, 35.37], [-1.67, 7.84, 32.93], [-2.72, 4.98, 32.96], [-3.84, 6.98, 30.62], [-0.73, 6.01, 30.47], [-3.71, 2.05, 42.54], [-4.73, 8.83, 42.55], [-5.74, 1.08, 39.98], [-2.7, 0.11, 40.12], [-3.71, 2.05, 37.66], [-4.72, 8.83, 37.66], [-5.73, 1.07, 35.35], [-2.7, 0.11, 35.36], [-3.72, 2.07, 33.02], [-4.72, 8.83, 33.02], [-5.72, 1.02, 30.71], [-2.69, 0.14, 30.8], [-9.78, 3.98, 42.54], [-0.68, 1.08, 42.55], [-1.69, 3.02, 39.98], [-8.77, 2.05, 40.12], [-9.78, 3.99, 37.66], [-0.68, 1.08, 37.66], [-1.67, 3.02, 35.31], [-8.76, 2.05, 35.37], [-9.79, 4.03, 32.98], [-0.68, 1.04, 33.0], [-1.63, 3.03, 30.69], [-8.7, 2.04, 30.87], [-7.76, 0.11, 42.54], [-8.77, 6.89, 42.55], [-9.79, 8.83, 39.98], [-6.75, 7.86, 40.12], [-7.76, 0.11, 37.66], [-8.77, 6.9, 37.66], [-9.79, 8.83, 35.33], [-6.75, 7.85, 35.37], [-7.77, 0.08, 33.03], [-8.84, 6.9, 32.94], [-9.8, 8.89, 30.41], [-6.88, 7.82, 30.78]], "largest_force_eV_per_A": 0.047}, "notes_on_the_results": {"warnings": ["ZnO₂H₂'s bare levels, and so the dipole, are those of its partly filled plane, and may be far from a real surface's. So may the line-up, where the crystals hardly bond.", "The Fermi level has reached r²SCAN's own conduction band, whose carriers hold it back, so the barriers are less sure. The edges are read just behind the relaxed atoms.", "The joined cell has rearranged, moving an atom of O in ZnO₂H₂ by 3.0 Å, and another search could end elsewhere."]}, "run_times": ["structure search with the learned potential PET-MAD and D3 (260 atoms): 1,590 s on 16 vCPUs (AMD EPYC).", "r²SCAN+rVV10 potentials and edges of a bulk crystal in our DFT code (20 atoms): 7 s on 16 vCPUs (AMD EPYC).", "HSE06 band edges of a bulk crystal in our DFT code (20 atoms): 19 s on 16 vCPUs (AMD EPYC).", "r²SCAN+rVV10 relaxation of a slab in our DFT code, 5 runs (60 to 260 atoms): 75 to 1,631 s each on 16 vCPUs (Intel Xeon).", "r²SCAN+rVV10 single point of a slab in our DFT code, 2 runs (260 atoms): 284 to 544 s each on 60 vCPUs (Intel Xeon).", "r²SCAN+rVV10 single point of a slab in our DFT code, 3 runs (60 to 200 atoms): 63 to 168 s each on 16 vCPUs (AMD EPYC, Intel Xeon)."]}